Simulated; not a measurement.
{"property": "how strain changes a point defect's energies", "host": "wurtzite GaN", "formula": "GaN", "defect": "Co on a site of Ga", "symbol": "Co_Ga", "method": "Plane-wave PAW DFT, in a supercell of 300 sites with one k-point at Γ, Gaussian smearing of 0.01 eV and no symmetry, at 0 K and without vibrations, dispersion or spin–orbit coupling. Each charge starts from its own lowest site, structure and spin, which a search of many sites, rebonded shapes and random moves had found in r²SCAN and HSE06, without strain. HSE06 relaxed the atoms to 0.005 eV/Å without strain, and to 0.01 at each strain of the series. DD-r²SCAN and r²SCAN each moved the atoms again, without strain. Each method has its own lattice and elastic constants, and its cutoff's middle is 510 eV in HSE06, 570 eV in DD-r²SCAN and 570 eV in r²SCAN. DD-r²SCAN is a dielectric-dependent global hybrid on r²SCAN, whose 18.4% of exact exchange is the inverse of r²SCAN's optical permittivity. G₀W₀ gives only the slope of the host's gap, on r²SCAN's orbitals and lattice and among 6×6×2 k-points, and warned that its gap or screening isn't converged. Each relaxed cell was searched for lower electronic states, with an open shell's net spin held. A strained one starts from the unstrained structure and magnetic order, so another form may come lower under strain. Dipoles come from the stress less the perfect supercell's, averaged over the defect's own symmetry. Charged formation energies have Kumagai and Oba's correction, with r²SCAN's static permittivity and its slope in the strain. Their dipoles take the band edge's own slope, in place of the program's estimated offset.", "known_error": "Against measurements, and as a share of their mean size, HSE06 missed the volumes of 12 dopants in Si, Ge, GaAs and diamond by 20% on average, the pressure shifts of 16 levels in Si, Ge, GaAs and InP by 19%, and the traceless dipoles of 6 defects in Si and diamond by 26%, with every clear sign right. Most of those levels' shifts are largely the band's own. No other host was checked, and so no oxide or nitride.", "definitions": "Strain and stress are positive in tension. The conventional cell's a lies along x and its b in the plane of x and y, and tensors are listed as xx, yy, zz, yz, xz and xy. The elastic dipole is minus the formation energy's slope in the strain, with the atoms' chemical potentials fixed. The relaxation volume is that energy's slope in the pressure, where 1 Å³ is 6.24 meV/GPa. It's the crystal's change of volume at a fixed number of sites. An atom's listed neighbours are only its nearest, and may leave out bonds that are over about a tenth longer. A charged defect's values depend on where its electrons go, and have the Fermi level tied to the valence band's top unless they name the conduction band. Where a strain splits either edge, dipoles and slopes take its mean, while the series takes the highest valence state and the lowest conduction one. Under biaxial strain the crystal is a film on the named plane with a free face, and under uniaxial stress a bar along the named direction with free sides, both by linear elasticity. Slopes are for the printed orientation under each equivalent plane or direction. The series takes at each sign the one that lowers the energy most, as if the defect could turn. Each charge is oriented and turned by itself, so the difference of two charges' printed slopes needn't be a level's. The values hold only for the printed form and its copies under the host's symmetry. Any form on an unlike site or along an unlike bond (basal instead of along c, or the reverse) wasn't strained, though it can lie close in energy and have slopes of the other sign.", "notes": [], "host_crystal": {"space_group": "P6_3mc", "a_b_c_Å": {"HSE06": [3.185, 3.185, 5.178], "DD-r²SCAN": [3.171, 3.171, 5.157], "r²SCAN": [3.184, 3.184, 5.184]}, "volume_per_atom_Å3": {"HSE06": 11.37, "DD-r²SCAN": 11.23, "r²SCAN": 11.38}, "bulk_modulus_GPa": {"HSE06": 199, "DD-r²SCAN": 209, "r²SCAN": 196}, "elastic_constants_in_HSE06_GPa": {"C11": 368, "C12": 134, "C13": 96, "C33": 402, "C44": 101, "C66": 117}, "band_gap_eV": {"HSE06": 3.22, "DD-r²SCAN": 3.81, "r²SCAN": 2.37}, "gap_under_pressure_meV_per_GPa": {"HSE06": 38.6, "DD-r²SCAN": 37.6, "r²SCAN": 35.7, "G₀W₀": 46.2}, "dipole_to_add_per_unit_charge_for_the_conduction_band_in_HSE06_eV": [5.9, 5.9, 11.2, 0.0, 0.0, 0.0]}, "states": [{"charge": 1, "net_spin_μB": 5, "structure_in_HSE06": {"point_group_within_0.04_Å": "3m", "in_words": "One Co has 4 N at 1.90 to 1.91 Å, and lies on a site of Ga, which in the perfect crystal has 4 neighbours at a mean 1.95 Å. The largest moments, in μB, are 3.17 on Co, 0.32 on N, 0.32 on N and 0.32 on N.", "nearest_atoms_Å": ["Co 0.00 0.00 0.00", "N 0.00 0.00 1.90", "N 1.56 -0.90 -0.62", "N 0.00 1.80 -0.62", "N -1.56 -0.90 -0.62"]}, "Bader_charges_and_volumes_in_HSE06": "Co +1.51 e and 9.2 Å³; the perfect host's Ga +1.69 e and 9.1 Å³; the perfect host's N -1.69 e and 13.7 Å³", "elastic_dipole_eV": {"HSE06": [0.7, 0.7, -2.2, 0.0, 0.0, 0.0], "DD-r²SCAN": [1.0, 1.0, -2.1, 0.0, 0.0, 0.0], "r²SCAN": [1.0, 1.0, -2.0, 0.0, 0.0, 0.0]}, "relaxation_volume_Å3": {"HSE06": -0.2, "DD-r²SCAN": 0.0, "r²SCAN": 0.0}, "relaxation_volume_with_the_Fermi_level_at_the_conduction_band_Å3": {"HSE06": 6.0, "DD-r²SCAN": 6.0, "r²SCAN": 5.7}, "slopes_of_the_formation_energy": {"meV_per_%_of_biaxial_strain": {"(0 0 1)": {"HSE06": -25, "DD-r²SCAN": -29, "r²SCAN": -29}}, "meV_per_%_of_strain_under_uniaxial_stress": {"[1 0 0], [1 1 0], [0 1 0]": {"HSE06": -9, "DD-r²SCAN": -10, "r²SCAN": -10}}}}, {"charge": 0, "net_spin_μB": 4, "structure_in_HSE06": {"point_group_within_0.04_Å": "m", "in_words": "One Co has 4 N at 1.94 to 1.96 Å, and lies on a site of Ga, which in the perfect crystal has 4 neighbours at a mean 1.95 Å. The largest moments, in μB, are 3.02 on Co, 0.18 on N, 0.17 on N and 0.17 on N.", "nearest_atoms_Å": ["Co 0.00 0.00 0.00", "N 0.00 1.84 -0.61", "N 1.58 -0.94 -0.63", "N -1.58 -0.94 -0.63", "N 0.00 0.00 1.96"]}, "Bader_charges_and_volumes_in_HSE06": "Co +1.44 e and 9.5 Å³", "elastic_dipole_eV": {"HSE06": [-0.6, 0.6, -0.2, 0.4, 0.0, 0.0], "DD-r²SCAN": [-0.5, 0.9, -0.1, 0.5, 0.0, 0.0], "r²SCAN": [-0.6, 0.5, -0.1, 0.4, 0.0, 0.0]}, "relaxation_volume_Å3": {"HSE06": -0.1, "DD-r²SCAN": 0.1, "r²SCAN": -0.1}, "slopes_of_the_formation_energy": {"meV_per_%_of_biaxial_strain": {"(0 0 1)": {"HSE06": -1, "DD-r²SCAN": -4, "r²SCAN": 0}}, "meV_per_%_of_strain_under_uniaxial_stress": {"[1 0 0]": {"HSE06": 7, "DD-r²SCAN": 7, "r²SCAN": 8}, "[1 1 0], [0 1 0]": {"HSE06": -4, "DD-r²SCAN": -6, "r²SCAN": -4}}}}, {"charge": -1, "net_spin_μB": 3, "structure_in_HSE06": {"point_group_within_0.04_Å": "3m", "in_words": "One Co has 4 N at 2.02 to 2.03 Å, and lies on a site of Ga, which in the perfect crystal has 4 neighbours at a mean 1.95 Å. The largest moments, in μB, are 2.60 on Co.", "nearest_atoms_Å": ["Co 0.00 0.00 0.00", "N 1.65 -0.95 -0.66", "N 0.00 1.91 -0.66", "N -1.65 -0.95 -0.66", "N 0.00 0.00 2.03"]}, "Bader_charges_and_volumes_in_HSE06": "Co +1.15 e and 10.7 Å³", "elastic_dipole_eV": {"HSE06": [1.7, 1.7, 4.2, 0.0, 0.0, 0.0], "DD-r²SCAN": [1.9, 1.9, 4.5, 0.0, 0.0, 0.0], "r²SCAN": [0.7, 0.7, 3.7, 0.0, 0.0, 0.0]}, "relaxation_volume_Å3": {"HSE06": 2.1, "DD-r²SCAN": 2.1, "r²SCAN": 1.4}, "relaxation_volume_with_the_Fermi_level_at_the_conduction_band_Å3": {"HSE06": -4.1, "DD-r²SCAN": -3.9, "r²SCAN": -4.3}, "slopes_of_the_formation_energy": {"meV_per_%_of_biaxial_strain": {"(0 0 1)": {"HSE06": -14, "DD-r²SCAN": -16, "r²SCAN": 3}}, "meV_per_%_of_strain_under_uniaxial_stress": {"[1 0 0], [1 1 0], [0 1 0]": {"HSE06": -5, "DD-r²SCAN": -5, "r²SCAN": 1}}}}], "levels": [{"transition": "(+1/0)", "above_the_valence_band_eV": {"HSE06": 0.1, "DD-r²SCAN": 0.38, "r²SCAN": 0.16}, "growth_of_its_distance_from_the_valence_band_meV_per_GPa": {"HSE06": 1, "DD-r²SCAN": 1, "r²SCAN": 0}, "growth_of_its_distance_from_the_conduction_band_meV_per_GPa": {"HSE06": 38, "DD-r²SCAN": 37, "r²SCAN": 36}}, {"transition": "(0/-1)", "above_the_valence_band_eV": {"HSE06": 1.49, "DD-r²SCAN": 1.73, "r²SCAN": 1.28}, "growth_of_its_distance_from_the_valence_band_meV_per_GPa": {"HSE06": 13, "DD-r²SCAN": 13, "r²SCAN": 9}, "growth_of_its_distance_from_the_conduction_band_meV_per_GPa": {"HSE06": 25, "DD-r²SCAN": 25, "r²SCAN": 27}}], "agreement_of_the_methods": "Each of the defect's volumes and slopes has 3 methods. Of the 9 that aren't close to zero, they differ on the sign of 1 (the biaxial slope for the charge -1 on (0 0 1)), and their range is a median 13% of the largest size. They agree on the order of the charges' volumes.", "series_in_HSE06": {"hydrostatic_pressure": {"volume_change_%": [-1.5, 0.0, 1.5], "pressure_GPa": [3.09, 0.0, -2.88], "band_gap_eV": [3.341, 3.225, 3.11], "charge_+1": {"change_in_formation_energy_meV": [-4, 0, 3], "the_same_at_the_conduction_band_meV": [112, 0, -112], "mean_distance_from_Co_to_its_4_nearest_N_Å": [1.893, 1.902, 1.912]}, "charge_0": {"change_in_formation_energy_meV": [-1, 0, 1], "mean_distance_from_Co_to_its_4_nearest_N_Å": [1.938, 1.948, 1.958]}, "charge_-1": {"change_in_formation_energy_meV": [37, 0, -39], "mean_distance_from_Co_to_its_4_nearest_N_Å": [2.01, 2.022, 2.033]}, "(+1/0)_above_the_valence_band_eV": [0.105, 0.102, 0.1], "(0/-1)_above_the_valence_band_eV": [1.528, 1.489, 1.45]}, "biaxial_strain_on_(0 0 1)": {"strain_%": [-2.0, -1.0, 0.0, 1.0, 2.0], "stress_GPa": [-9.77, -4.71, 0.0, 4.37, 8.4], "volume_change_per_unit_strain": 1.52, "band_gap_eV": [3.321, 3.282, 3.225, 3.094, 2.944], "rise_of_the_valence_top_beyond_its_mean_slope_meV": [15, 4, 0, 62, 137], "charge_+1": {"change_in_formation_energy_meV": [46, 24, 0, 32, 70], "the_same_at_the_conduction_band_meV": [142, 81, 0, -99, -211], "mean_distance_from_Co_to_its_4_nearest_N_Å": [1.883, 1.893, 1.902, 1.912, 1.922]}, "charge_0": {"change_in_formation_energy_meV": [-8, -1, 0, -4, -12], "mean_distance_from_Co_to_its_4_nearest_N_Å": [1.928, 1.938, 1.948, 1.959, 1.97]}, "charge_-1": {"change_in_formation_energy_meV": [2, 8, 0, -78, -173], "mean_distance_from_Co_to_its_4_nearest_N_Å": [1.997, 2.009, 2.022, 2.034, 2.048]}, "(+1/0)_above_the_valence_band_eV": [0.048, 0.076, 0.102, 0.066, 0.021], "(0/-1)_above_the_valence_band_eV": [1.5, 1.498, 1.489, 1.414, 1.328]}, "uniaxial_stress_along_[1 0 0]_unless_another_is_named": {"strain_%": [-1.0, 0.0, 1.0], "stress_GPa": [-3.15, 0.0, 3.02], "volume_change_per_unit_strain": 0.52, "band_gap_eV": [3.206, 3.225, 3.166], "rise_of_the_valence_top_beyond_its_mean_slope_meV": [39, 0, 36], "charge_+1": {"change_in_formation_energy_meV": [46, 0, 25], "the_same_at_the_conduction_band_meV": [27, 0, -34], "mean_distance_from_Co_to_its_4_nearest_N_Å": [1.899, 1.902, 1.906]}, "charge_0": {"direction": ["[1 0 0]", null, "[1 1 0]"], "change_in_formation_energy_meV": [-9, 0, -6], "mean_distance_from_Co_to_its_4_nearest_N_Å": [1.945, 1.948, 1.952]}, "charge_-1": {"change_in_formation_energy_meV": [-36, 0, -42], "mean_distance_from_Co_to_its_4_nearest_N_Å": [2.017, 2.022, 2.026]}, "(+1/0)_above_the_valence_band_eV": [0.048, 0.102, 0.071], "(0/-1)_above_the_valence_band_eV": [1.462, 1.489, 1.453]}}, "run_times": ["HSE06 relaxation and search for lower states of the perfect supercell, in the DFT code (300 atoms): 44 s on one H100.", "HSE06 relaxation and search for lower states, in the DFT code, 3 runs (300 atoms): 48 to 134 s each on one H200.", "HSE06 relaxations and searches for lower states under strain of the perfect supercell, in the DFT code, 4 runs (300 atoms): 83 to 145 s each on one H200.", "HSE06 relaxations and searches for lower states under strain, in the DFT code, 3 runs (300 atoms): 318 to 738 s each on one H200.", "DD-r²SCAN relaxation and search for lower states of the perfect supercell, in the DFT code (300 atoms): 58 s on one H200.", "DD-r²SCAN relaxation and search for lower states, in the DFT code, 3 runs (300 atoms): 68 to 110 s each on one H200.", "r²SCAN relaxation and search for lower states of the perfect supercell, in the DFT code (300 atoms): 103 s on 32 vCPUs (AMD EPYC).", "r²SCAN relaxation and search for lower states, in the DFT code, 3 runs (300 atoms): 212 to 407 s each on 32 vCPUs (AMD EPYC, Intel Xeon)."]}